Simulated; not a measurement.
{"property": "nucleation of a metal on a surface: a small cluster", "metal": "Ti", "atoms": 3, "substrate": "Si(100)-(2×1), with one H on each dimer atom", "series": ["Ti clusters on Si(100)-(2×1), with one H on each dimer atom, by the number of atoms", "Clusters of 3 atoms on Si(100)-(2×1), with one H on each dimer atom, by the metal", "Clusters of 3 Ti atoms, by the substrate"], "slab": "The slab was cut from the bulk crystal, with 7 atomic layers and an H-capped back. The lowest 2 layers and their H are held. Its cell has 80 atoms. This is the flat monohydride, whereas a wafer that was last cleaned in HF is rougher and richer in H.", "method": "Plane-wave PAW DFT, with a dipole correction, a 2×2 k-mesh shifted off Γ and 0.03 eV of Gaussian smearing, from which the energies are extrapolated to none. r²SCAN+rVV10 (cutoff 510 eV) chose the structures. PBEsol (510 eV) and rev-vdW-DF2 (510 eV) relaxed those again wherever they give a value, with no wider search. All are on r²SCAN+rVV10's lattice. In the DFT code each final energy had a search for lower electronic states with collinear spins, which doesn't try every magnetic order. There is no spin–orbit, zero-point or thermal term, and no vibrations were calculated. The free atom is in each method's lowest state, which needn't be the real atom's.", "search": "The learned potentials PET-MAD-S v1.6.0 and PET-OMat-S v1.0.0 (with D3) and a third one relaxed 594 random, grown and altered starts, some of them as deep as the lone adatom, and any that split or came within 4.3 Å of its periodic image was dropped. r²SCAN+rVV10 at 450 eV on a 1×1 k-mesh shifted off Γ began to relax 20 of their low structures, and went on with 2, of which 1 had the full settings. A potential also chose some of the relaxations' steps, but every structure here ends on DFT's own forces (at most 0.06 eV/Å, or 0.08 in the other relaxed methods). The lone adatom was relaxed from a structure that another search had found.", "definitions": "On the learned potentials most of this metal's clusters break bonds of this surface, so flat and heaped ones aren't compared. The energies are of the lowest structure that was met by relaxing clusters onto the surface, and include any reaction, so the binding against free atoms is only a lower bound. A positive binding is a gain.", "known_errors": "This method missed our own marks against measurements. In r²SCAN+rVV10, dimers' binding on metals had a median error of 47% (0.09 eV; always guessing the measured median gives 34%), too strong in 6 of 14, with the right sign in 10 of 11 changes over 0.1 eV. Lone atoms' binding, nearly all on metals, had a median error of 26% (0.53 eV; always guessing the measured median gives 15%), too strong in 21 of 26, with the right sign in 48 of 62 changes over 0.1 eV. Whether the flat cluster of six is the lower gave the observed wetting in 50 of 59 pairs, and wrongly said 'wets' in 9 and 'does not wet' in 0, while guessing that metals alone are wetted gets 50. No nitride, silica or passivated face was among these. A search of twice the effort from another seed, on 5 random pairs of this sort, ended over 0.1 eV lower for 3 of 10 structures and as much higher for 1 (by at most 0.6 eV, or 4% of that one's binding against free atoms).", "doubts": ["Some of these results are doubtful; see the notes after them."], "energies_eV": {"binding per atom, against lone adatoms": {"r²SCAN+rVV10": 0.99, "PBEsol": 1.01, "rev-vdW-DF2": 1.05}, "energy per atom over the bulk metal": {"r²SCAN+rVV10": 0.66, "PBEsol": 0.45, "rev-vdW-DF2": 0.67}, "binding per atom, against free atoms": {"r²SCAN+rVV10": 4.21, "PBEsol": 5.37, "rev-vdW-DF2": 4.72}}, "agreement_on_the_sign": {"binding per atom, against lone adatoms": "all 3 methods agree"}, "structures_in_r²SCAN+rVV10": {"surface_cell_ang": [[10.87, 0.0], [0.0, 10.87]], "lowest": {"shape": "planar", "distances_between_neighbours_ang": [2.61, 2.61, 2.99], "each_atom's_nearest_in_the_slab_ang": ["H 1.80, Si 2.49, Si 2.64, Si 2.65, Si 2.78, Si 2.81", "H 1.80, Si 2.49, Si 2.64, Si 2.65, Si 2.78, Si 2.81", "H 1.87, H 1.87, Si 2.49, Si 2.49, Si 2.59"], "heights_over_the_clean_slab's_highest_atom_but_H_ang": [-0.91, -0.91, 0.96], "slab_bonds_parted": {"H–Si": 2, "Si–Si": 1}, "largest_move_of_a_slab_atom_but_H_ang": 0.55, "atoms'_Hirshfeld_moments_muB": [0.0, 0.0, 0.0], "moment_of_the_cell_muB": 0.0, "highest_filled_and_lowest_empty_level_on_the_mesh_from_the_vacuum_eV": [-4.21, -3.57], "binding_within_the_cluster_lifted_off_and_frozen_eV": 3.25, "binding_of_that_frozen_cluster_to_the_slab_eV": 9.39, "distance_to_its_periodic_image_ang": 9.0, "atoms_from_its_middle_ang": ["Ti -0.82 -1.30 -0.62", "Ti 1.30 0.82 -0.62", "Ti -0.48 0.48 1.25"], "nearest_slab_atoms_ang": ["H -0.54 -1.39 1.15", "H 1.39 0.54 1.15", "Si 0.01 -0.01 -2.59", "Si -0.26 2.84 0.47", "Si -2.84 0.26 0.47", "Si -1.26 1.26 -1.10", "Si 1.78 -1.78 -0.67", "Si 3.03 2.42 -2.15", "Si -2.42 -3.03 -2.15", "Si 1.52 3.78 -0.89", "Si -3.78 -1.52 -0.89", "Si -1.13 -1.70 -3.66", "Si 1.70 1.13 -3.66", "Si 0.89 -3.64 0.47", "Si 3.64 -0.89 0.47", "Si -0.95 -4.44 -0.84", "Si 4.44 0.95 -0.84"]}}, "lone_adatom": {"binding_against_the_free_atom_eV": {"r²SCAN+rVV10": 3.22, "PBEsol": 4.36, "rev-vdW-DF2": 3.66}, "in_r²SCAN+rVV10": {"each_atom's_nearest_in_the_slab_ang": ["H 2.00, H 2.00, Si 2.55, Si 2.56, Si 2.65, Si 2.65, Si 2.71, Si 2.71"], "heights_over_the_clean_slab's_highest_atom_but_H_ang": [-1.0], "slab_bonds_parted": {"Si–Si": 1}, "largest_move_of_a_slab_atom_but_H_ang": 1.17, "bader_charge_e": 1.29, "atoms'_Hirshfeld_moments_muB": [1.1], "moment_of_the_cell_muB": 2.0, "highest_filled_and_lowest_empty_level_on_the_mesh_from_the_vacuum_eV": [-4.57, -4.06]}}, "free_atom's_unpaired_electrons": {"r²SCAN+rVV10": 4.0, "PBEsol": 4.0, "rev-vdW-DF2": 3.5, "HSE06+D3(BJ)": 2.0}, "bulk_metal_cohesive_energy_eV": {"r²SCAN+rVV10": 4.88, "PBEsol": 5.82, "rev-vdW-DF2": 5.38}, "clean_slab_in_r²SCAN+rVV10": {"band_edges_from_the_vacuum_on_a_2x2_mesh_through_Gamma_eV": [-5.19, -3.77]}, "other_runs": "Those of the lone adatom, the clean slab and the other references are in this pair's record of two atoms, and each smaller cluster's in its own.", "notes_on_the_results": {"doubts": ["The lone adatom lies 1.0 Å below the slab's highest atom but H, and so in the surface or a hollow of it.", "An atom of the lowest cluster lies 0.9 Å below the slab's highest atom but H, and so in the surface or a hollow of it.", "On the learned potentials, bonds of the slab parted under 100% of the clusters of four that were let down on it. Such structures are many, so a lower one may well have been missed, for the lone adatom too."]}, "run_times": ["relaxations with a learned potential, and not DFT, 2 runs (83 atoms): 8 to 15 s each on one shared H100.", "search for a cluster's structures on the learned potential PET-MAD-S v1.6.0 (83 atoms): 833 s on 8 vCPUs (AMD EPYC).", "search for a cluster's structures on the learned potential PET-OMat-S v1.0.0 (83 atoms): 522 s on 8 vCPUs (AMD EPYC).", "r²SCAN+rVV10 points of a first look at a cluster, in the DFT code, 6 runs (83 atoms): 82 to 266 s each on 8 vCPUs (AMD EPYC, Intel Xeon).", "r²SCAN+rVV10 points of a first look at a cluster (first steps chosen on PET-MAD-S v1.6.0, corrected to them), in the DFT code, 3 runs (83 atoms): 74 to 198 s each on 8 vCPUs (AMD EPYC, AMD EPYC 9755).", "r²SCAN+rVV10 points of a first look at a cluster (first steps chosen on PET-OMat-S v1.0.0, corrected to them), in the DFT code, 3 runs (83 atoms): 137 to 204 s each on 8 vCPUs (AMD EPYC, Intel Xeon).", "r²SCAN+rVV10 points that relax a cluster, in the DFT code (83 atoms): 49 s on 8 vCPUs (AMD EPYC 9755).", "r²SCAN+rVV10 points that relax a cluster (first steps chosen on PET-MAD-S v1.6.0, corrected to them), in the DFT code (83 atoms): 165 s on 8 vCPUs (AMD EPYC).", "r²SCAN+rVV10 points that relax a cluster, with the search for lower states, in the DFT code (83 atoms): 483 s on 16 vCPUs (Intel Xeon).", "search for a cluster's structures at the lone adatom's depth, on the learned potential PET-MAD-S v1.6.0, 3 runs (83 atoms): 79 to 216 s each on 16 vCPUs (AMD EPYC, Intel Xeon).", "search for a cluster's structures at the lone adatom's depth, on the learned potential PET-OMat-S v1.0.0, 3 runs (83 atoms): 80 to 191 s each on 16 vCPUs (AMD EPYC, Intel Xeon).", "r²SCAN+rVV10 points of a first look at a cluster (first steps chosen on PET-MAD-S v1.6.0, corrected to them), in the DFT code, 4 runs (83 atoms): 18 to 29 s each on one H100.", "r²SCAN+rVV10 points of a first look at a cluster (first steps chosen on PET-OMat-S v1.0.0, corrected to them), in the DFT code, 3 runs (83 atoms): 25 to 31 s each on one H100.", "PBEsol points that relax a cluster, with the search for lower states, in the DFT code (83 atoms): 143 s on 16 vCPUs (Intel Xeon).", "rev-vdW-DF2 points that relax a cluster, with the search for lower states, in the DFT code (83 atoms): 406 s on 16 vCPUs (Intel Xeon).", "r²SCAN+rVV10 single points of a cluster lifted off its slab, with the search for lower states, in the DFT code (3 atoms): 1,155 s on 8 vCPUs (AMD EPYC 9755)."]}